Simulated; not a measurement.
{"film": "amorphous In–Ga–Zn oxide (In:Ga:Zn = 1:4:1)", "defect": "two H in an oxygen vacancy", "series": "Pairs of H in oxygen vacancies in amorphous In–Ga–Zn oxide (In:Ga:Zn = 1:4:1), from site to site", "method": "Plane-wave PAW DFT in our DFT code, at the one k-point (¼, ¼, ¼) and at the film's own fixed lattice. r²SCAN found the structures, with the middle of a smooth cutoff at 330 eV in the searches and then at 540 eV. HSE06, DD-PBE0 and HISS are single points at those structures, at 510 eV. DD-PBE0 has 1/ε∞ = 0.294 of exact exchange, by the film's calculated ε∞, and HISS is a double range-separated hybrid. An even number of electrons was relaxed without spin, and then tested for a lower magnetic state in r²SCAN, but in the hybrids only at saddles with a narrow gap. \"HSE06, relaxed\" is no single point, but has each structure converged again in HSE06. At each charge DFT relaxed starting structures about the site, and for a full shell that stayed there a learned potential proposed more. The lowest form at the site was taken, which needn't be the lowest in the cell. Where hops were searched, it then settled, step by step, into any lower minimum that it reaches with its electrons kept, either over less than 0.2 eV or, if that minimum is no hop away, by a way no higher than its lowest hop. Values are for the settled form unless they say otherwise. At charge 0 only forms with both H on metals were searched, and others may lie lower. At +2, which was searched less widely, the pair is H₂, or one H on metal with a hydroxyl near it. A hop moves an O or H by over 1.5 Å to another site, or changes what an H is bonded to. It keeps any trapped electrons at every minimum and saddle on its way, and in r²SCAN has a barrier back of at least 0.15 eV. Its barrier is r²SCAN's highest saddle over the start, with no zero-point energy or correction for images. Where it has several, those within 0.1 eV of that one were tested too, and some lower ones, as where its prefactor is large. Its rate adds the waiting time over any of them that lengthens the wait by a quarter or more in some method. An untested one may still be the slowest. A rate is along that one way, and counts no time in any minimum but the start. A hop's end may fall further. A single hop may be undone, so these aren't the activation energies of diffusion. Climbing-image nudged elastic bands (NEBs) ran towards the likeliest neighbouring minima. A saddle was sought at each hump, and any that converged was relaxed down both sides, until saddles, or NEBs with no hump, joined the two ends, or a few rounds had run. The lowest hops found are given, with each sort of end in turn. Rates are from harmonic transition-state theory with quantum modes and no thermal expansion, times Skodje and Truhlar's tunnelling factor for a parabolic barrier. A prefactor is one saddle's rate divided by exp(−barrier/kT), so it includes the zero-point energy, which the barrier leaves out. Every method's rate has r²SCAN's prefactor, in which any other mode within 15 cm⁻¹ of zero counts as 15. The modes are the whole cell's, at the lower cutoff. Structures and charges are r²SCAN's. In, Ga and Zn count as bonded to O within 2.65, 2.35 and 2.5 Å, and to H within 2.45, 2.2 and 2.25. A bond to O is broken or made if it passes that by 0.15 Å on both sides. Coordinates are in Å from the O, the vacant site, the H or the middle of two H.", "film's_making": "The film is modelled by 8 cubic, periodic and stoichiometric cells of 174 atoms, with no surface and no hydrogen of their own. A learned potential cooled each from a melt, at 10 K/ps from 1,900 to 700 K, at no pressure. r²SCAN relaxed the cells to zero pressure, though a cube keeps a shear stress of about 1 GPa, and aged them: it put a vacancy (neutral, and +2) or a proton at each O, or a hydride beside each metal atom, relaxed, undid that and relaxed again, and kept any form that was over 0.04 eV lower with no O–O or metal–metal bond. A wider search can still find lower ones. A sputtered or ALD film isn't made so, and its structure may differ.", "known_errors": "At 34 sites r²SCAN's search was repeated with twice the effort and another seed. Of their 50 lowest barriers, 37 stayed within 0.05 eV. The rest moved by a median of 24%, and three several-fold, mostly as the defect began in another form. At the full cutoff and with opposite finite differences, 12 hops' r²SCAN prefactors moved by 0.08 of a decade (root mean square; 20%), but the harmonic approximation itself wasn't tested. Converged again in cells eight times as large, in r²SCAN at the lower cutoff, 61 barriers moved by 0.10 eV (root mean square; 12% of their mean), and most where the defect rearranges the film widely. Nine more had saddles whose filled level lay over r²SCAN's conduction edge or within 0.3 eV of it, and at least four of those ionised. Even with their electrons kept at the defect, the nine fell by 25% on average (17% in HSE06 at those structures), and two by over 75%. At the same structures, 31 r²SCAN barriers differed in VASP by 0.05 eV (root mean square; 6%). Against the RPA at the same structures, 36 barriers of defects with H were on average 12% lower in r²SCAN, and 7 to 8% in HSE06 and DD-PBE0, while HISS's scattered by 12%. For 24 of bare vacancies, the root mean square difference was 5% in HSE06 and DD-PBE0, 10% in r²SCAN and 14% in HISS.", "lab_check": "We found no measured barrier or rate that is known to be this defect's, so these values are unchecked. Models of films' anneals and transistors' drift that were built on like calculations have missed their tests against measurements.", "cell": {"atoms": "In12 Ga48 Zn12 O102", "side_Å": 13.08, "film's_density_g/cm³": 5.53}, "site": "cell 6, site 131 (Ga3), an O that was chosen at random, apart from its cell's others", "charges": [{"charge": "0", "start": {"vacant_O_site_in_the_perfect_film": {"its_metals_(and_how_many_O_each_has)": "Ga at 1.90 Å (4 O), Ga at 1.90 Å (4 O), Ga at 1.92 Å (4 O)", "Bader_charge_e": -1.33, "electron's_potential_energy_over_the_mean_at_O_eV": -0.56}, "hydrogen_is": "two H on metals", "hydrogen": [{"nearest_O_Å": 2.73, "its_metals": "Ga at 1.55 Å (3 O)", "other_H_Å": 2.282, "Bader_charge_e": -0.38}, {"nearest_O_Å": 2.695, "its_metals": "Ga at 1.56 Å (3 O), In at 2.15 Å (5 O)", "other_H_Å": 2.282, "Bader_charge_e": -0.44}]}, "search": "91 relaxations at neighbouring places, 21 NEBs and 29 saddles", "ionising": "It can give electrons to the conduction band, as it becomes one H on metal and a hydroxyl. In r²SCAN the lowest such way found has its top 2.70 eV over the start. That is only an upper bound, and has no rate, since the band lies well over its true edge at this k-point.", "hops": [{"hop": "from two H on metals to one H on metal and a hydroxyl", "saddles_on_the_way": 1, "H_moves_Å": [0.08, 2.14], "film's_change": {"furthest_move": "O by 0.45 Å", "bonds_broken": "1 Ga–O"}, "saddle": {"its_unstable_mode_moves_most": "H", "hydrogen": [{"nearest_O_Å": 2.65, "its_metals": "Ga at 1.54 Å (3 O)", "other_H_Å": 2.123, "Bader_charge_e": -0.36}, {"nearest_O_Å": 1.476, "its_metals": "Ga at 1.66 Å (3 O)", "other_H_Å": 2.123, "Bader_charge_e": 0.0}], "atoms_within_3.5_Å_of_the_moving_H_xyz": "H 0.00 0.00 0.00; O -1.02 -0.85 -0.64; Ga 0.19 0.83 1.43; H 0.04 1.38 -1.61; Ga 0.11 -2.24 -0.95; O -1.59 0.48 1.92; Ga 1.48 1.91 -1.62; O 1.88 -1.93 -1.28; In 2.99 -0.46 0.00; Zn -2.31 -0.74 -2.10; Ga -2.63 -1.00 1.54; O 1.31 0.66 2.91; O 0.17 -3.25 0.62; O -0.10 2.76 1.83; O 2.44 -1.74 1.52", "imaginary_wavenumber_cm⁻¹": 1041}, "end": {"hydrogen_is": "one H on metal and a hydroxyl", "hydrogen": [{"nearest_O_Å": 2.656, "its_metals": "Ga at 1.56 Å (3 O)", "other_H_Å": 1.737, "Bader_charge_e": -0.43}, {"nearest_O_Å": 0.969, "next_O_Å": 2.73, "between_those_O_Å": 2.91, "nearest_O's_metals": "Ga at 1.88 Å (4 O), Zn at 1.99 Å (4 O)", "other_H_Å": 1.737, "Bader_charge_e": 0.58}], "trapped_electrons": {"of_the_highest_filled_level": "Ga with 3 O has 28% (and gains 0.87 e), In with 5 O has 13% (and gains 0.31 e)", "closest_of_those_metals": "Ga–In at 2.86 Å, against 3.50 in the perfect film"}}, "end_over_the_start_eV": {"r²SCAN": -0.2, "HSE06": -0.3, "DD-PBE0": -0.28, "HISS": -0.18, "HSE06, relaxed": -0.31}, "barrier_eV": {"r²SCAN": 0.95, "HSE06": 0.99, "DD-PBE0": 1.05, "HISS": 1.17, "HSE06, relaxed": 0.98}, "barrier's_range_across_methods": {"eV": 0.21, "percent_of_their_mean": 21}, "zero-point_change_eV": -0.08, "rates": {"100 °C": {"prefactor_THz": 730.0, "log10_of_the_rate_per_second": {"r²SCAN": 2.0, "HSE06": 1.4, "DD-PBE0": 0.7, "HISS": -0.9, "HSE06, relaxed": 1.7}, "range_in_decades": 2.9, "H's_rate_over_D's": 2.8}, "250 °C": {"prefactor_THz": 330.0, "log10_of_the_rate_per_second": {"r²SCAN": 5.3, "HSE06": 4.9, "DD-PBE0": 4.4, "HISS": 3.3, "HSE06, relaxed": 5.1}, "range_in_decades": 2.0, "H's_rate_over_D's": 2.0}, "400 °C": {"prefactor_THz": 240.0, "log10_of_the_rate_per_second": {"r²SCAN": 7.2, "HSE06": 6.9, "DD-PBE0": 6.5, "HISS": 5.7, "HSE06, relaxed": 7.1}, "range_in_decades": 1.6, "H's_rate_over_D's": 1.7}}}, {"hop": "H moves among the metals", "saddles_on_the_way": 1, "at_the_highest": "a rearrangement on the way", "H_moves_Å": [1.51, 0.43], "film's_change": {"furthest_move": "Ga by 1.39 Å", "move_over_0.5_Å": "4 Ga, 1 In and 4 O", "bonds_broken": "1 In–O and 3 Ga–O", "bonds_made": "1 In–O, 2 Ga–O and 1 Zn–O"}, "saddle": {"its_unstable_mode_moves_most": "Ga", "hydrogen": [{"nearest_O_Å": 2.457, "its_metals": "Ga at 1.68 Å (3 O)", "other_H_Å": 2.301, "Bader_charge_e": -0.48}, {"nearest_O_Å": 2.454, "its_metals": "Ga at 1.67 Å (3 O), In at 1.96 Å (5 O)", "other_H_Å": 2.301, "Bader_charge_e": -0.48}], "atoms_within_3.5_Å_of_the_moving_H_xyz": "H 0.00 0.00 0.00; Ga -0.10 -0.73 1.51; Ga 1.85 0.63 -1.03; H 0.77 -2.00 0.85; O 1.73 1.68 0.45; O -0.39 1.20 2.36; Ga 0.35 2.49 1.28; O -1.83 -1.06 2.09; O 1.05 1.36 -2.49; Zn -0.51 2.36 -1.88; O -0.82 2.98 -0.06; O -1.64 -2.67 -0.12; O 2.70 -0.95 -1.32; O 0.97 -1.02 3.10; O -2.05 1.31 -2.40; In 2.66 -2.22 0.43", "imaginary_wavenumber_cm⁻¹": 148}, "end": {"hydrogen_is": "two H on metals", "hydrogen": [{"nearest_O_Å": 2.544, "its_metals": "Ga at 1.62 Å (3 O), Ga at 1.88 Å (3 O)", "other_H_Å": 2.429, "Bader_charge_e": -0.47}, {"nearest_O_Å": 2.494, "its_metals": "Ga at 1.70 Å (3 O), In at 1.94 Å (5 O)", "other_H_Å": 2.429, "Bader_charge_e": -0.45}]}, "end_over_the_start_eV": {"r²SCAN": 0.24, "HSE06": 0.14, "DD-PBE0": 0.1, "HISS": 0.01, "HSE06, relaxed": 0.14}, "barrier_eV": {"r²SCAN": 1.26, "HSE06": 1.23, "DD-PBE0": 1.22, "HISS": 1.26, "HSE06, relaxed": 1.23}, "barrier's_range_across_methods": {"eV": 0.04, "percent_of_their_mean": 3}, "zero-point_change_eV": -0.03, "rates": {"100 °C": {"prefactor_THz": 13.0, "log10_of_the_rate_per_second": {"r²SCAN": -3.8, "HSE06": -3.5, "DD-PBE0": -3.4, "HISS": -3.9, "HSE06, relaxed": -3.5}, "range_in_decades": 0.5, "H's_rate_over_D's": 1.4}, "250 °C": {"prefactor_THz": 11.0, "log10_of_the_rate_per_second": {"r²SCAN": 0.9, "HSE06": 1.2, "DD-PBE0": 1.2, "HISS": 0.9, "HSE06, relaxed": 1.2}, "range_in_decades": 0.4, "H's_rate_over_D's": 1.3}, "400 °C": {"prefactor_THz": 9.6, "log10_of_the_rate_per_second": {"r²SCAN": 3.6, "HSE06": 3.8, "DD-PBE0": 3.8, "HISS": 3.5, "HSE06, relaxed": 3.8}, "range_in_decades": 0.3, "H's_rate_over_D's": 1.2}}}, {"hop": "from two H on metals to H₂", "saddles_on_the_way": 1, "H_moves_Å": [0.81, 2.35], "film's_change": {"furthest_move": "Ga by 1.07 Å", "move_over_0.5_Å": "1 Ga", "bonds_made": "1 Ga–O"}, "saddle": {"its_unstable_mode_moves_most": "H", "hydrogen": [{"nearest_O_Å": 2.708, "its_metals": "Ga at 1.78 Å (3 O)", "other_H_Å": 0.896, "Bader_charge_e": -0.24}, {"nearest_O_Å": 2.668, "its_metals": "Ga at 2.00 Å (3 O), Ga at 2.08 Å (3 O)", "other_H_Å": 0.896, "Bader_charge_e": 0.06}], "atoms_within_3.5_Å_of_the_moving_H_xyz": "H 0.00 0.00 0.00; H -0.19 0.31 -0.82; Ga -0.13 -0.13 1.99; Ga 1.36 1.16 -1.06; O -1.85 -1.91 0.11; O 1.52 2.20 0.44; In 2.33 -1.34 0.73; O 2.57 -0.18 -1.16; O -0.51 1.82 2.46; O 1.25 -2.77 -0.64; O -1.94 -0.41 2.40; Ga -0.51 -3.12 -0.25; O 0.87 2.20 -2.45; Ga 0.32 3.15 1.48", "imaginary_wavenumber_cm⁻¹": 458}, "end": {"hydrogen_is": "H₂", "hydrogen": [{"nearest_O_Å": 2.455, "other_H_Å": 0.752, "Bader_charge_e": -0.1}, {"nearest_O_Å": 2.154, "other_H_Å": 0.752, "Bader_charge_e": 0.07}], "trapped_electrons": {"of_the_highest_filled_level": "Ga with 3 O has 28% (and gains 0.81 e), In with 5 O has 15% (and gains 0.35 e)", "closest_of_those_metals": "Ga–In at 2.81 Å, against 3.50 in the perfect film"}}, "end_over_the_start_eV": {"r²SCAN": 0.83, "HSE06": 0.81, "DD-PBE0": 0.85, "HISS": 0.96, "HSE06, relaxed": 0.81}, "barrier_eV": {"r²SCAN": 1.41, "HSE06": 1.49, "DD-PBE0": 1.57, "HISS": 1.76, "HSE06, relaxed": 1.49}, "barrier's_range_across_methods": {"eV": 0.35, "percent_of_their_mean": 23}, "zero-point_change_eV": -0.07, "rates": {"100 °C": {"prefactor_THz": 160.0, "log10_of_the_rate_per_second": {"r²SCAN": -4.8, "HSE06": -5.9, "DD-PBE0": -6.9, "HISS": -9.5, "HSE06, relaxed": -5.9}, "range_in_decades": 4.7, "H's_rate_over_D's": 1.7}, "250 °C": {"prefactor_THz": 110.0, "log10_of_the_rate_per_second": {"r²SCAN": 0.5, "HSE06": -0.3, "DD-PBE0": -1.0, "HISS": -2.9, "HSE06, relaxed": -0.3}, "range_in_decades": 3.4, "H's_rate_over_D's": 1.5}, "400 °C": {"prefactor_THz": 94.0, "log10_of_the_rate_per_second": {"r²SCAN": 3.4, "HSE06": 2.8, "DD-PBE0": 2.3, "HISS": 0.8, "HSE06, relaxed": 2.8}, "range_in_decades": 2.6, "H's_rate_over_D's": 1.4}}}]}], "note_on_the_runs": "A run of rough relaxations has up to four, with the time of all and the steps of the longest.", "run_times": ["rough r²SCAN relaxations of a search, in our DFT code, 24 runs (175 atoms): 395 to 5,315 s each on 4 vCPUs (AMD EPYC, Intel Xeon).", "rough r²SCAN bands, with their saddles and descents, in our DFT code, 21 runs (175 atoms): 258 to 5,372 s each on 4 vCPUs (AMD EPYC, Intel Xeon).", "r²SCAN saddle search and single point, in our DFT code, 4 runs (175 atoms): 244 to 954 s each on 8 vCPUs (AMD EPYC, Intel Xeon).", "single points in HSE06, DD-PBE0, HISS, with the search for lower states, in our DFT code, 6 runs (175 atoms): 43 to 68 s each on one H100.", "HSE06 saddle search and single point, in our DFT code, 3 runs (175 atoms): 35 to 42 s each on one H100.", "r²SCAN relaxation and single point, in our DFT code, 3 runs (175 atoms): 206 to 633 s each on 8 vCPUs (AMD EPYC, Intel Xeon).", "HSE06 relaxation and single point, in our DFT code, 3 runs (175 atoms): 27 to 39 s each on one H100.", "the whole cell's rough r²SCAN force constants, by finite differences, in our DFT code, 4 runs (175 atoms): 211 to 277 s each on one H100."]}